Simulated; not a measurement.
{"material": "P6/mmm YSi₂(10-10) on C2/m Gd₃BiO₃(100)", "family": "metals on semiconductors and insulators", "design": {"substrate": "Gd3BiO3", "film": "YSi2 P6/mmm", "fit": 1}, "method": "One abrupt interface between two stoichiometric slabs in vacuum, at 0 K, with the film strained to the substrate. Indices are on the axes of each space group's standard setting. Each crystal was relaxed beforehand in r²SCAN+rVV10 in VASP. The learned potential PET-MAD ranked its faces and endings, and with D3 chose the arrangement, and but for magnetic metals and some other magnets set the film's thinning and inner displacements and each slab's far face, which DFT holds as they are. r²SCAN+rVV10 in our DFT code (PAW, 480 eV, dipole correction) relaxed up to 6 Å on each side of the interface, and the same atoms of each slab alone, for up to three pairs of endings. The values are those of the pair with the highest work of separation less the cost of its two cuts, which is the potential's less what the bare slabs gain in DFT. Band edges are those of the unstrained bulk crystals in HSE06, plus any spin–orbit shift from r²SCAN in VASP, lined up by the atoms' potentials in each slab's middle, and followed to the interface along any field there.", "check_against_measurements": {"summary": "The barriers were compared with published measurements on 249 pairs, whatever face was measured and with a pair's two barriers related by its measured gap, and were 0.45 eV off for electrons and 0.53 for holes (root mean square), with the largest misses on wide gaps. Their differences between two substrates under one metal beat predicting none, though for electrons only narrowly without the gaps of over 5 eV, but those between two metals on one substrate didn't: they were 0.44 eV off against 0.38, though 70% of those measured at 0.2 eV or more had the right sign. The works were compared with those of 62 pairs, mostly from liquid drops on ceramics or glass and then raised by 28% (the median by which the solid metals' calculated surface energies exceed their liquids' measured surface tensions), and were 0.76 J/m² too high on average, most of all on nitrides, SiC and diamond, and their differences were worse than predicting none (1.04 against 0.54 J/m²). The dipole is unchecked. Where two metals' barriers were calculated to differ by 0.65 eV or more, the measured difference was typically a third of that, so a ranking of metals is the calculation's, and may not hold in real contacts. The 25 electron barriers that were calculated at 0.6 eV or less, with 1.5 eV or more for holes, were 0.5 eV too low on average. About a fifth of the library was added after this comparison: most of its magnets, ordered alloys and semimetals, every crystal of over 24 atoms, and those with Pr, Nd or a noble gas. Eleven electron barriers with those metals, seven of them Cr's, were then 0.77 eV off, or 0.43 without Cr on BN, which was 2.2 eV too low. Three more were stopped unfinished.", "properties": {"electron barrier": {"bar": "missed, with an error in a change of substrate of 0.63 eV, against a bar of 0.40 and 1.31 for predicting no change", "least_change_taken_as_resolved": "0.65 eV"}, "hole barrier": {"bar": "missed, with an error in a change of substrate of 0.80 eV, against a bar of 0.40 and 1.71 for predicting no change", "least_change_taken_as_resolved": "0.8 eV"}}, "failed": {"a barrier's change between two metals on one substrate": "an error of 0.44 eV, against a bar of 0.40 and 0.38 for predicting no change", "work of separation": "an error in a change of 1.04 J/m², against a bar of 0.45 and 0.54 for predicting no change"}}, "known_limit": "Against measurements of liquid metals on crystals with a gap, this method's works of separation did worse than predicting no change. They are those of ideal, clean faces, and can be many times the measured ones, above all on diamond, SiC and nitrides. Where our DFT code holds a lanthanide's 4f shell in the core, it uses pslibrary's PAW files with an added f projector. That projector was set by agreement with VASP, so a repeat in VASP isn't wholly independent.", "warnings": ["Spin–orbit coupling may close or invert Gd₃BiO₃'s gap, which these edges don't allow for, so they may be out by a few tenths of an eV.", "The 4f electrons of Gd are held in the core, as for a trivalent atom, by pslibrary's PAW files with an added f projector that was set by agreement with VASP.", "Nothing tests how far the two crystals would react in time, or whether this interface could be grown. Other faces, endings or oxygen contents can give very different values."], "caution": "Some of these results are doubtful; see the notes after them.", "substrate": {"formula": "Gd3BiO3", "space_group": "C2/m", "lattice_lengths_A": [13.196, 3.935, 11.794], "face": "(100)", "cells_in_the_ending": 1, "outer_planes_before_relaxing": "O, Gd₂Bi at 0.7 Å, GdO at 1.1 Å, O at 1.5 Å", "on_the_relaxed_bare_face": "each element's outermost atom lies at a depth of 0.0 Å for O, 0.4 Å for Bi and 0.7 Å for Gd", "hse06_gap_eV": 0.62, "r2scan_rvv10_gap_without_spin_orbit_coupling_eV": 0.48, "spin_orbit_coupling_included": true, "bare_ionisation_energy_eV": 2.56, "bare_electron_affinity_eV": 1.94}, "film": {"formula": "YSi2", "space_group": "P6/mmm", "lattice_lengths_A": [4.067, 4.067, 3.975], "face": "(10-10)", "cells_in_the_ending": 1, "outer_planes_before_relaxing": "Si, Y at 1.2 Å, Si at 2.3 Å", "on_the_relaxed_bare_face": "each element's outermost atom lies at a depth of 0.0 Å for Si and 1.1 Å for Y", "note": "The lattice lengths are the unstrained crystal's, and the bare levels the strained film's.", "bare_work_function_eV": 4.51}, "fit": "3 cells of YSi₂(10-10) on 1 of Gd₃BiO₃(100), with [1-210] along [010], in 46.4 Å² and 92 atoms; the film is strained by −1.1% and −3.2% in the plane and +3.2% along its normal", "values": {"electron_barrier_eV": 0.88, "hole_barrier_eV": -0.26, "work_of_separation_J_per_m2": 1.45, "shortest_distance_across_A": 2.21, "interface_dipole_eV": 1.69}, "standard_errors": {"electron_barrier_eV": 0.26, "hole_barrier_eV": 0.26, "interface_dipole_eV": 0.26}, "definitions": {"electron_barrier_eV": "The substrate's conduction edge less the Fermi level.", "hole_barrier_eV": "The Fermi level less the substrate's valence edge.", "work_of_separation_J_per_m2": "The energy to part the interface into two relaxed slabs, with the film still strained.", "shortest_distance_across_A": "The shortest distance between an atom of the substrate and one of the film.", "interface_dipole_eV": "How far joining raises the film's levels against the substrate's, from where a common vacuum level puts them.", "standard_errors": "Rough allowances for tied endings, a field in a slab, charge in r²SCAN's bands or a semimetal's gap on the k-mesh. They aren't statistical, and leave out the method's own error."}, "search": ["the learned potential PET-MAD, with D3's dispersion, relaxed 32 placings, and has a work of separation of 1.47 J/m² for this one", "Gd₃BiO₃ ends, before relaxing and in one cell of its face, in O, Gd₂Bi at 0.7 Å, GdO at 1.1 Å, O at 1.5 Å", "YSi₂ ends, before relaxing and in one cell of its face, in Si, Y at 1.2 Å, Si at 2.3 Å", "the potential has no spin, and was given Y in place of Gd"], "other_endings": [], "bonding": "shortest distance across 2.21 Å (Y–O, the film's atom first); contacts within 1.17 times their covalent radii and 0.7 Å of both atoms' shortest: Y–O 2.2 per nm² at 2.21 Å, Si–Bi 2.2 per nm² at 2.68 Å, Si–Gd 15.1 per nm² at 3.12–3.34 Å", "structure": {"cell_A": [[3.935, 0.0, 0.0], [0.0, 11.794, 0.0], [0.0, 0.0, 50.4]], "symbols": "O Bi Gd Gd Gd O O O O Gd Gd Gd Bi O O Bi Gd Gd Gd O O O O Gd Gd Gd Bi O O Bi Gd Gd Gd O O O O Gd Gd Gd Bi O O Bi Gd Gd Gd O O O O Gd Gd Gd Bi O Si Y Si Si Y Si Si Y Si Si Y Si Si Y Si Si Y Si Si Y Si Si Y Si Si Y Si Si Y Si Si Y Si Si Y Si", "substrate_atoms": 56, "positions_from_the_learned_potential_A": [[3.93, 2.96, 7.16], [1.96, 8.06, 7.38], [3.93, 5.14, 7.79], [3.93, 10.63, 7.84], [1.97, 2.32, 7.97], [1.96, 11.75, 8.12], [1.97, 4.48, 8.49], [3.93, 5.83, 9.89], [3.93, 10.35, 10.04], [3.93, 7.99, 10.19], [1.96, 11.49, 10.53], [1.97, 5.07, 10.68], [0.0, 2.2, 10.66], [1.97, 7.56, 11.26], [1.97, 11.38, 12.73], [3.93, 4.95, 13.39], [1.97, 2.1, 13.4], [1.97, 7.51, 13.49], [0.0, 10.92, 13.77], [3.93, 8.6, 13.86], [0.0, 1.31, 14.19], [1.97, 2.69, 15.6], [1.97, 7.19, 15.93], [1.97, 4.87, 16.02], [3.93, 8.28, 16.29], [3.93, 1.89, 16.39], [1.97, 10.84, 16.4], [0.0, 4.41, 17.06], [3.93, 8.22, 18.52], [1.97, 1.79, 19.18], [0.0, 10.74, 19.2], [0.0, 4.35, 19.29], [1.97, 7.76, 19.56], [1.97, 5.45, 19.65], [1.97, 9.94, 19.98], [3.93, 11.33, 21.39], [0.0, 4.03, 21.72], [0.0, 1.71, 21.81], [1.97, 5.12, 22.09], [1.97, 10.53, 22.18], [0.0, 7.68, 22.2], [1.97, 1.25, 22.85], [1.97, 5.01, 24.31], [3.93, 10.42, 24.92], [1.97, 7.55, 24.96], [1.97, 1.22, 25.09], [0.0, 4.58, 25.33], [0.0, 2.32, 25.52], [3.93, 6.74, 25.71], [1.97, 8.18, 27.07], [1.97, 0.9, 27.34], [1.96, 10.36, 27.68], [3.93, 1.88, 27.97], [3.93, 7.49, 27.87], [1.97, 4.67, 28.02], [3.93, 9.7, 28.48], [3.91, 3.66, 43.24], [1.95, 1.7, 42.13], [3.92, 3.67, 40.95], [1.95, 3.67, 39.69], [3.92, 1.7, 38.47], [1.95, 3.66, 37.36], [3.92, 3.67, 36.1], [1.96, 1.71, 34.93], [3.93, 3.73, 33.73], [1.96, 3.74, 32.35], [3.93, 1.66, 31.69], [1.97, 3.01, 30.1], [3.91, 7.6, 43.24], [1.95, 5.63, 42.13], [3.92, 7.6, 40.95], [1.95, 7.6, 39.69], [3.92, 5.63, 38.47], [1.95, 7.6, 37.36], [3.92, 7.6, 36.1], [1.95, 5.65, 34.97], [3.93, 7.66, 33.72], [1.96, 7.8, 32.48], [3.92, 5.68, 31.35], [1.96, 7.51, 30.22], [3.91, 11.53, 43.24], [1.95, 9.56, 42.13], [3.92, 11.53, 40.95], [1.95, 11.53, 39.69], [3.92, 9.56, 38.47], [1.95, 11.53, 37.36], [3.92, 11.53, 36.1], [1.95, 9.55, 35.03], [3.93, 11.41, 33.75], [1.96, 11.33, 32.47], [3.93, 9.69, 30.72], [1.96, 0.13, 30.23]], "relaxed_positions_A": [[3.93, 2.96, 7.16], [1.96, 8.06, 7.38], [3.93, 5.14, 7.79], [3.93, 10.63, 7.84], [1.97, 2.32, 7.97], [1.96, 11.75, 8.12], [1.97, 4.48, 8.49], [3.93, 5.83, 9.89], [3.93, 10.35, 10.04], [3.93, 7.99, 10.19], [1.96, 11.49, 10.53], [1.97, 5.07, 10.68], [0.0, 2.2, 10.66], [1.97, 7.56, 11.26], [1.97, 11.38, 12.73], [3.93, 4.95, 13.39], [1.97, 2.1, 13.4], [1.97, 7.51, 13.49], [0.0, 10.92, 13.77], [3.93, 8.6, 13.86], [0.0, 1.31, 14.19], [1.97, 2.69, 15.6], [1.97, 7.19, 15.93], [1.97, 4.87, 16.02], [3.93, 8.28, 16.29], [3.93, 1.89, 16.39], [1.97, 10.84, 16.4], [0.0, 4.41, 17.06], [3.93, 8.22, 18.52], [1.97, 1.79, 19.18], [0.0, 10.74, 19.2], [0.0, 4.35, 19.29], [1.97, 7.76, 19.56], [1.97, 5.45, 19.65], [1.97, 9.94, 19.98], [3.93, 11.33, 21.39], [0.0, 4.03, 21.72], [0.0, 1.71, 21.81], [1.97, 5.12, 22.09], [1.97, 10.53, 22.18], [0.0, 7.68, 22.2], [1.97, 1.25, 22.85], [1.97, 4.99, 24.33], [3.93, 10.38, 24.96], [1.97, 7.57, 25.01], [1.97, 1.15, 25.11], [-0.0, 4.54, 25.36], [-0.0, 2.26, 25.55], [3.93, 6.71, 25.82], [1.97, 8.14, 27.17], [1.97, 0.86, 27.35], [1.97, 10.35, 27.7], [3.93, 1.85, 27.98], [3.93, 7.44, 28.0], [1.97, 4.59, 28.07], [3.93, 9.7, 28.57], [3.92, 3.83, 43.5], [1.95, 1.86, 42.39], [3.92, 3.83, 41.21], [1.95, 3.83, 39.95], [3.92, 1.86, 38.73], [1.95, 3.83, 37.62], [3.92, 3.83, 36.36], [1.96, 1.87, 35.18], [3.93, 3.87, 33.92], [1.96, 3.87, 32.39], [3.93, 1.79, 31.87], [1.96, 2.91, 30.16], [3.92, 7.76, 43.5], [1.95, 5.79, 42.39], [3.92, 7.76, 41.21], [1.95, 7.76, 39.95], [3.92, 5.79, 38.73], [1.95, 7.76, 37.62], [3.92, 7.76, 36.36], [1.96, 5.79, 35.26], [3.93, 7.81, 34.01], [1.96, 8.09, 32.72], [3.93, 5.91, 31.73], [1.96, 7.64, 30.47], [3.92, 11.69, 43.5], [1.95, 9.73, 42.39], [3.92, 11.69, 41.21], [1.95, 11.69, 39.95], [3.92, 9.73, 38.73], [1.95, 11.69, 37.62], [3.92, 11.7, 36.36], [1.96, 9.74, 35.25], [3.93, 11.55, 33.92], [1.96, 11.44, 32.51], [3.93, 9.85, 30.77], [1.97, 0.39, 30.24]], "largest_force_eV_per_A": 0.07}, "notes_on_the_results": {"warnings": ["Alone, the slab of Gd₃BiO₃ has states deep in its gap, as a face that isn't fully reconstructed does. Its bare levels, the dipole and the work may therefore be far from a real surface's, and so may the line-up where the crystals hardly bond.", "The Fermi level has reached r²SCAN's own valence band, whose carriers hold it back, so the barriers are less sure. The edges are read just behind the relaxed atoms.", "A negative barrier's size isn't reliable, since the edges were corrected after the charge had settled, and the k-mesh misses the band's extremum. It means that there is little or no barrier, and that the other is about the gap."]}, "run_times": ["structure search with the learned potential PET-MAD and D3 (92 atoms): 172 s on 16 vCPUs (AMD EPYC).", "r²SCAN+rVV10 potentials and edges of a bulk crystal in our DFT code (14 atoms): 13 s on 16 vCPUs (Intel Xeon).", "HSE06 band edges of a bulk crystal in our DFT code (14 atoms): 165 s on 16 vCPUs (Intel Xeon).", "r²SCAN+rVV10 relaxation of a slab in our DFT code, 2 runs (56 to 92 atoms): 310 to 1,174 s each on 16 vCPUs (Intel Xeon).", "r²SCAN+rVV10 single point of a slab in our DFT code, 2 runs (56 to 92 atoms): 367 to 2,905 s each on 16 vCPUs (Intel Xeon).", "r²SCAN+rVV10 relaxation of a slab in our DFT code (36 atoms): 34 s on 16 vCPUs (Intel Xeon).", "r²SCAN+rVV10 single point of a slab in our DFT code (36 atoms): 49 s on 16 vCPUs (Intel Xeon)."]}